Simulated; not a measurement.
{"series": "Pairs of Ca on a site of Al with a defect between the sites in α-Al2O3, at the charge +1", "what_changes": "the partner", "about": "These values are gathered from the members' own records, and the series may have further members that aren't given here. A pair of members is compared in the methods that have both. The methods disagree on it if two put it in opposite orders, each by more than any stated margin, and it's otherwise too close to tell if one is within that margin. Signs are counted likewise. A percentage is null where the mean size is within the margin. Agreement between methods doesn't show that they're right.", "quantities": [{"quantity": "the relaxation volume with the Fermi level tied to the conduction band's edge, in Å³", "methods_and_checks": ["Plane-wave PAW DFT, from supercells' stresses, with each method on its own lattice. Against measurements, and as a share of their mean size, HSE06 missed the volumes of 12 dopants in Si, Ge, GaAs and diamond by 20% on average, the pressure shifts of 16 levels in Si, Ge, GaAs and InP by 19%, and the traceless dipoles of 6 defects in Si and diamond by 26%, with every clear sign right. Most of those levels' shifts are largely the band's own. No other host was checked, and so no oxide or nitride."], "members": [{"member": "an interstitial Cu", "HSE06": 31.7, "DD-r²SCAN": 31.1, "r²SCAN": 31.6}, {"member": "an interstitial H", "HSE06": 22.7, "DD-r²SCAN": 22.3, "r²SCAN": 22.4}], "agreement": {"margin": 0.7, "all methods": {"on_each_member's_sign": {"agree": 2, "disagree": 0}, "on_each_pair's_order": {"agree": 1, "disagree": 0}}, "DD-r²SCAN against HSE06": {"on_each_member's_sign": {"agree": 2, "disagree": 0}, "on_each_pair's_order": {"agree": 1, "disagree": 0}, "mean_difference": -0.5, "mean_absolute_difference_as_percent_of_the_mean_size": 1.8, "mean_absolute_difference_in_changes_between_members_as_percent_of_their_mean_size": 2.2}, "r²SCAN against HSE06": {"on_each_member's_sign": {"agree": 2, "disagree": 0}, "on_each_pair's_order": {"agree": 1, "disagree": 0}, "mean_difference": -0.2, "mean_absolute_difference_as_percent_of_the_mean_size": 0.7, "mean_absolute_difference_in_changes_between_members_as_percent_of_their_mean_size": 2.2}}}]}